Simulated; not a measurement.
{"property": "nucleation of a metal on a surface: a small cluster, flat against heaped", "metal": "Ru", "atoms": 2, "substrate": "α-cristobalite SiO₂(101) with 4.9 Si–CH₃ per nm²", "series": ["Ru clusters on α-cristobalite SiO₂(101) with 4.9 Si–CH₃ per nm², by the number of atoms", "Clusters of 2 atoms on α-cristobalite SiO₂(101) with 4.9 Si–CH₃ per nm², by the metal", "Clusters of 2 Ru atoms, by the substrate"], "slab": "The slab was cut from the bulk crystal, with two sheets of tetrahedra. Its lowest layers are held at the bulk's places, and their cut bonds are capped with H. Its top was annealed with the learned potential PET-MAD-S 1.6, and r²SCAN+rVV10 then chose among several forms. Its cell has 128 atoms.", "method": "Plane-wave PAW DFT, with a dipole correction, a 2×2 k-mesh and 0.03 eV of Gaussian smearing, from which the energies are extrapolated to none. r²SCAN+rVV10 (cutoff 570 eV) chose the structures. PBEsol (510 eV) and rev-vdW-DF2 (510 eV) relaxed those again wherever they give a value, with no wider search. All are on r²SCAN+rVV10's lattice. HSE06+D3(BJ) (510 eV) gives single points on r²SCAN+rVV10's structures. In the DFT code each final energy had a search for lower electronic states with collinear spins, which doesn't try every magnetic order. There is no spin–orbit, zero-point or thermal term, and no vibrations were calculated. The free atom is in each method's lowest state, which needn't be the real atom's.", "search": "The learned potentials PET-MAD-S v1.6.0 and PET-OMat-S v1.0.0 (with D3) and a third one relaxed 350 random, grown and altered starts, and any that split or came within 4.3 Å of its periodic image was dropped. r²SCAN+rVV10 at 450 eV on a 1×1 k-mesh shifted off Γ began to relax 19 of their low structures, and went on with 9, of which 4 had the full settings. A potential also chose some of the relaxations' steps, but every structure here ends on DFT's own forces (at most 0.06 eV/Å, or 0.08 in the other relaxed methods).", "definitions": "A cluster is heaped if an atom sits on top of others, or stands over 1.2 Å above one and clearly further from the slab, so an upright one counts. Any other is called flat, and can be tilted, puckered or even three-dimensional. Either may be a saddle. One under which a bond of the slab has parted counts apart, as reacted. Reactions, alloying and defects weren't searched for. But for their difference, the energies are of the lower of flat and heaped, and a positive binding is a gain.", "known_errors": "This method missed our own marks against measurements. In r²SCAN+rVV10, dimers' binding on metals had a median error of 47% (0.09 eV; always guessing the measured median gives 34%), too strong in 6 of 14, with the right sign in 10 of 11 changes over 0.1 eV. Lone atoms' binding, nearly all on metals, had a median error of 26% (0.53 eV; always guessing the measured median gives 15%), too strong in 21 of 26, with the right sign in 48 of 62 changes over 0.1 eV. Whether the flat cluster of six is the lower gave the observed wetting in 50 of 59 pairs, and wrongly said 'wets' in 9 and 'does not wet' in 0, while guessing that metals alone are wetted gets 50. No nitride, silica or passivated face was among these. A search of twice the effort from another seed, on 25 random pairs of this sort, ended over 0.1 eV lower for 8 of 129 structures and as much higher for 1 (by at most 1.2 eV, or 11% of that one's binding against free atoms). It found 6 forms that the first hadn't, and missed 3. With a denser mesh (and a metal one layer thicker) or a wider sheet, the binding per atom of 12 clusters of four against free atoms moved by at most 0.09 eV (2%). Heaped less flat moved by at most 0.11 eV (10% of its mean size), but for one case whose new search missed the lowest heap, by 2.0 eV.", "doubts": ["Some of these results are doubtful; see the notes after them."], "note": "Its flat form's atoms differ in height by 1.1 Å, so that form isn't a level layer.", "energies_eV": {"heaped less flat, for the whole cluster (positive if flat is lower)": {"r²SCAN+rVV10": -0.3, "PBEsol": 0.06, "HSE06+D3(BJ)": -0.15}, "binding per atom, against lone adatoms": {"r²SCAN+rVV10": 0.99, "PBEsol": 0.93, "rev-vdW-DF2": 1.29, "HSE06+D3(BJ)": 0.77}, "binding of the last atom, against a lone adatom": {"r²SCAN+rVV10": 1.98, "PBEsol": 1.85, "rev-vdW-DF2": 2.57, "HSE06+D3(BJ)": 1.55}, "energy per atom over the bulk metal": {"r²SCAN+rVV10": 4.88, "PBEsol": 5.26, "rev-vdW-DF2": 4.96}, "binding per atom, against free atoms": {"r²SCAN+rVV10": 1.79, "PBEsol": 2.51, "rev-vdW-DF2": 2.2, "HSE06+D3(BJ)": 1.38}}, "agreement_on_the_sign": {"heaped less flat, for the whole cluster (positive if flat is lower)": "the methods disagree", "binding per atom, against lone adatoms": "all 4 methods agree"}, "changes_of_form": ["In rev-vdW-DF2 the flat cluster became heaped.", "The methods' values for the flat cluster are of unlike magnetic states, whose atoms' moments sum to 2.1 μB in r²SCAN+rVV10, 0.0 μB in PBEsol, 0.0 μB in rev-vdW-DF2 and 5.7 μB in HSE06+D3(BJ)."], "reacted_over_the_lowest_intact_in_r²SCAN+rVV10_eV": -1.71, "structures_in_r²SCAN+rVV10": {"surface_cell_ang": [[12.86, 0.0], [-2.05, 12.69]], "flat": {"shape": "a line", "raised_atoms": 0, "distances_between_neighbours_ang": [2.16], "each_atom's_nearest_in_the_slab_ang": ["H 2.78, H 3.07, H 3.14", "H 1.97, O 2.30, C 2.60"], "heights_over_the_clean_slab's_highest_atom_but_H_ang": [1.62, 0.51], "largest_move_of_a_slab_atom_but_H_ang": 0.2, "bader_charge_e": 0.07, "atoms'_Hirshfeld_moments_muB": [2.6, -0.5], "moment_of_the_cell_muB": 2.0, "highest_filled_and_lowest_empty_level_on_the_mesh_from_the_vacuum_eV": [-4.24, -2.99], "binding_within_the_cluster_lifted_off_and_frozen_eV": 2.8, "binding_of_that_frozen_cluster_to_the_slab_eV": 0.47, "distance_to_its_periodic_image_ang": 11.4, "atoms_from_its_middle_ang": ["Ru -0.62 0.69 0.55", "Ru 0.62 -0.69 -0.55"], "nearest_slab_atoms_ang": ["H -0.40 -2.34 -0.22", "O 0.93 -1.18 -2.78", "C -0.44 -2.99 -1.15", "H 1.12 2.35 -0.84", "Si -0.38 -2.20 -2.82", "H -3.28 -0.09 -0.76", "H 0.37 -3.71 -1.06"]}, "heaped": {"shape": "a line", "raised_atoms": 1, "distances_between_neighbours_ang": [2.13], "each_atom's_nearest_in_the_slab_ang": ["O 2.36, H 2.42, O 2.58", "H 2.90"], "heights_over_the_clean_slab's_highest_atom_but_H_ang": [-0.23, 1.66], "largest_move_of_a_slab_atom_but_H_ang": 0.26, "bader_charge_e": 0.06, "atoms'_Hirshfeld_moments_muB": [1.5, 2.4], "moment_of_the_cell_muB": 4.0, "highest_filled_and_lowest_empty_level_on_the_mesh_from_the_vacuum_eV": [-3.99, -3.19], "binding_within_the_cluster_lifted_off_and_frozen_eV": 2.78, "binding_of_that_frozen_cluster_to_the_slab_eV": 0.79, "distance_to_its_periodic_image_ang": 12.2, "atoms_from_its_middle_ang": ["Ru -0.23 -0.43 -0.94", "Ru 0.23 0.43 0.94"], "nearest_slab_atoms_ang": ["O -1.43 0.96 -2.43", "H -2.47 -1.09 -0.30", "O -0.36 -2.14 -2.88", "H 0.56 -2.88 0.00", "H 2.50 1.52 -0.51", "C -3.27 -0.50 -0.78", "Si -2.86 0.13 -2.46", "O 0.94 1.21 -3.47", "Si 0.94 -3.06 -2.43", "O 2.27 -2.14 -2.48"]}, "reacted": {"shape": "a line", "distances_between_neighbours_ang": [2.2], "each_atom's_nearest_in_the_slab_ang": ["H 1.59, C 2.10, O 2.29", "H 1.58, C 2.02"], "heights_over_the_clean_slab's_highest_atom_but_H_ang": [-0.14, 1.14], "slab_bonds_parted": {"C–H": 2}, "largest_move_of_a_slab_atom_but_H_ang": 0.37, "bader_charge_e": 0.96, "atoms'_Hirshfeld_moments_muB": [0.7, 1.2], "moment_of_the_cell_muB": 2.0, "highest_filled_and_lowest_empty_level_on_the_mesh_from_the_vacuum_eV": [-4.35, -2.83], "distance_to_its_periodic_image_ang": 11.7, "atoms_from_its_middle_ang": ["Ru -0.51 -0.73 -0.64", "Ru 0.51 0.73 0.64"], "nearest_slab_atoms_ang": ["H 1.62 -0.15 1.35", "H -1.01 -1.00 0.85", "C 1.92 1.80 -0.34", "H 0.49 -2.56 -0.54", "C -1.98 0.73 -0.95", "O -1.06 -0.95 -2.85", "H 1.85 -1.36 -0.67", "H 1.82 2.78 0.16", "H 2.93 1.44 -0.11", "C 1.54 -2.39 -0.91", "H -1.65 1.75 -0.69", "H -2.92 0.55 -0.42", "Si -2.03 0.42 -2.74", "Si -1.21 -2.51 -3.33"]}}, "states_in_HSE06+D3(BJ)": {"flat": {"moment_of_the_cell_muB": 6.0, "highest_filled_and_lowest_empty_level_on_the_mesh_from_the_vacuum_eV": [-4.06, -2.81]}, "heaped": {"moment_of_the_cell_muB": 4.0, "highest_filled_and_lowest_empty_level_on_the_mesh_from_the_vacuum_eV": [-4.0, -2.55]}, "clean slab": {"band_edges_from_the_vacuum_on_a_2x2_mesh_through_Gamma_eV": [-8.12, -0.72]}, "D3's_part_of_heaped_less_flat_which_can_jump_with_coordination_eV": -0.09}, "lone_adatom": {"binding_against_the_free_atom_eV": {"r²SCAN+rVV10": 0.8, "PBEsol": 1.58, "rev-vdW-DF2": 0.91, "HSE06+D3(BJ)": 0.6}, "in_r²SCAN+rVV10": {"each_atom's_nearest_in_the_slab_ang": ["H 1.74, H 1.81, C 2.35, C 2.42, O 2.43"], "heights_over_the_clean_slab's_highest_atom_but_H_ang": [-0.27], "largest_move_of_a_slab_atom_but_H_ang": 0.22, "bader_charge_e": 0.21, "atoms'_Hirshfeld_moments_muB": [1.8], "moment_of_the_cell_muB": 2.0, "highest_filled_and_lowest_empty_level_on_the_mesh_from_the_vacuum_eV": [-3.49, -1.88]}}, "free_atom's_unpaired_electrons": {"r²SCAN+rVV10": 4.0, "PBEsol": 4.0, "rev-vdW-DF2": 4.0, "HSE06+D3(BJ)": 4.0}, "bulk_metal_cohesive_energy_eV": {"r²SCAN+rVV10": 6.67, "PBEsol": 7.77, "rev-vdW-DF2": 7.16}, "clean_slab_in_r²SCAN+rVV10": {"band_edges_from_the_vacuum_on_a_2x2_mesh_through_Gamma_eV": [-7.33, -0.64]}, "notes_on_the_results": {"doubts": ["With 1 and 2 Ru a reacted structure lies lower in r²SCAN+rVV10, so the intact ones that the energies use are only metastable."]}, "run_times": ["relaxations with a learned potential, and not DFT, 6 runs (129 to 130 atoms): 1 to 9 s each on one shared H100.", "search for a cluster's structures on the learned potential PET-MAD-S v1.6.0, 2 runs (129 to 130 atoms): 784 to 1,459 s each on 8 vCPUs (AMD EPYC).", "search for a cluster's structures on the learned potential PET-OMat-S v1.0.0, 2 runs (129 to 130 atoms): 841 to 1,152 s each on 8 vCPUs (AMD EPYC).", "r²SCAN+rVV10 points of a first look at a cluster, in the DFT code, 13 runs (129 to 130 atoms): 395 to 2,239 s each on 8 vCPUs (AMD EPYC, AMD EPYC 9755, Intel Xeon).", "r²SCAN+rVV10 points of a first look at a cluster (first steps chosen on PET-MAD-S v1.6.0, corrected to them), in the DFT code, 6 runs (129 to 130 atoms): 263 to 999 s each on 8 vCPUs (AMD EPYC 9755).", "r²SCAN+rVV10 points of a first look at a cluster (first steps chosen on PET-OMat-S v1.0.0, corrected to them), in the DFT code, 10 runs (129 to 130 atoms): 382 to 2,040 s each on 8 vCPUs (AMD EPYC, AMD EPYC 9755, Intel Xeon).", "r²SCAN+rVV10 points that relax a cluster (first steps chosen on PET-OMat-S v1.0.0, corrected to them), in the DFT code, 2 runs (129 to 130 atoms): 314 to 832 s each on 8 vCPUs (AMD EPYC).", "r²SCAN+rVV10 points that relax a cluster, in the DFT code, 7 runs (129 to 130 atoms): 164 to 4,722 s each on 8 vCPUs (AMD EPYC, AMD EPYC 9755, Intel Xeon).", "r²SCAN+rVV10 points that relax a cluster (first steps chosen on PET-MAD-S v1.6.0, corrected to them), in the DFT code, 3 runs (129 to 130 atoms): 72 to 3,728 s each on 8 vCPUs (AMD EPYC 9755, Intel Xeon).", "r²SCAN+rVV10 points that relax a cluster, with the search for lower states (first steps chosen on PET-MAD-S v1.6.0, corrected to them), in the DFT code, 3 runs (129 to 130 atoms): 370 to 1,742 s each on 16 vCPUs (Intel Xeon, Intel Xeon 6975P-C).", "r²SCAN+rVV10 points that relax a cluster, with the search for lower states (first steps chosen on PET-OMat-S v1.0.0, corrected to them), in the DFT code, 2 runs (129 to 130 atoms): 204 to 857 s each on 16 vCPUs (AMD EPYC).", "r²SCAN+rVV10 points that relax a cluster, with the search for lower states, in the DFT code (130 atoms): 2,293 s on 16 vCPUs (AMD EPYC 9755).", "PBEsol points that relax a cluster, with the search for lower states (first steps chosen on PET-MAD-S v1.6.0, corrected to them), in the DFT code (130 atoms): 1,900 s on 16 vCPUs (Intel Xeon).", "rev-vdW-DF2 points that relax a cluster, with the search for lower states (first steps chosen on PET-MAD-S v1.6.0, corrected to them), in the DFT code (130 atoms): 1,199 s on 16 vCPUs (Intel Xeon 6975P-C).", "HSE06+D3(BJ) single point of a cluster on its slab, with the search for lower states, in the DFT code, 2 runs (130 atoms): 218 to 253 s each on one H100.", "r²SCAN+rVV10 single points of a cluster lifted off its slab, with the search for lower states, in the DFT code, 2 runs (2 atoms): 137 to 150 s each on 8 vCPUs (AMD EPYC).", "PBEsol points that relax a cluster, with the search for lower states (first steps chosen on PET-OMat-S v1.0.0, corrected to them), in the DFT code, 2 runs (129 to 130 atoms): 181 to 1,107 s each on 16 vCPUs (AMD EPYC, AMD EPYC 9755).", "rev-vdW-DF2 points that relax a cluster, with the search for lower states (first steps chosen on PET-OMat-S v1.0.0, corrected to them), in the DFT code, 2 runs (129 to 130 atoms): 556 to 652 s each on 16 vCPUs (Intel Xeon).", "r²SCAN+rVV10 relaxation of a clean slab (128 atoms): 196 s on 16 vCPUs (AMD EPYC 9R45).", "test of whether clusters break a slab's bonds, on the learned potential PET-MAD-S v1.6.0 (132 atoms): 326 s on 4 vCPUs (AMD EPYC).", "test of whether clusters break a slab's bonds, on the learned potential PET-OMat-S v1.0.0 (132 atoms): 325 s on 4 vCPUs (AMD EPYC).", "drawing of a cluster's random starts, 14 runs (129 to 134 atoms): 3 to 5 s each on 4 vCPUs (AMD EPYC, Intel Xeon).", "PBEsol relaxation of a clean slab, 2 runs (128 atoms): 65 to 355 s each on 16 vCPUs (Intel Xeon).", "rev-vdW-DF2 relaxation of a clean slab, 2 runs (128 atoms): 61 to 260 s each on 16 vCPUs (AMD EPYC 9R45, Intel Xeon 6975P-C).", "HSE06+D3(BJ) single point of a cluster on its slab, with the search for lower states, in the DFT code (129 atoms): 1,116 s on 32 vCPUs (AMD EPYC).", "r²SCAN+rVV10 single point of a clean slab, with the search for lower states, in the DFT code (128 atoms): 211 s on 16 vCPUs (Intel Xeon).", "r²SCAN+rVV10 states of a free atom in the DFT code (1 atoms): 60 s on 8 vCPUs (AMD EPYC).", "r²SCAN+rVV10 relaxation of a bulk metal in the DFT code (2 atoms): 21 s on 8 vCPUs (AMD EPYC).", "r²SCAN+rVV10 single point of a clean slab, for its band edges, in the DFT code (128 atoms): 27 s on 32 vCPUs (AMD EPYC).", "PBEsol single point of a clean slab, with the search for lower states, in the DFT code (128 atoms): 131 s on 16 vCPUs (Intel Xeon).", "PBEsol states of a free atom in the DFT code (1 atoms): 14 s on 8 vCPUs (AMD EPYC).", "PBEsol relaxation of a bulk metal in the DFT code (2 atoms): 10 s on 8 vCPUs (AMD EPYC).", "rev-vdW-DF2 single point of a clean slab, with the search for lower states, in the DFT code (128 atoms): 150 s on 16 vCPUs (Intel Xeon 6975P-C).", "rev-vdW-DF2 states of a free atom in the DFT code (1 atoms): 30 s on 8 vCPUs (AMD EPYC).", "rev-vdW-DF2 relaxation of a bulk metal in the DFT code (2 atoms): 11 s on 8 vCPUs (AMD EPYC).", "HSE06+D3(BJ) single point of a clean slab, with the search for lower states, in the DFT code (128 atoms): 1,449 s on 32 vCPUs (Intel Xeon).", "HSE06+D3(BJ) states of a free atom in the DFT code (1 atoms): 48 s on 8 vCPUs (AMD EPYC).", "HSE06+D3(BJ) single point of a clean slab, for its band edges, in the DFT code (128 atoms): 167 s on 32 vCPUs (AMD EPYC)."]}